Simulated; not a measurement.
{"formula": "Cs4Nb3Si4O17", "space_group": "C2/m", "property": "magnetic ground state among collinear orders", "method": {"name": "r²SCAN", "program": "dft", "known_error": "On insulators without a U in our tests, it told rightly whether a magnet has a net moment or is an antiferromagnet in 124 of 135, missed measured ordered moments by 0.4 μB on average, and gave an order to 9 of 22 that really have none. Its competing phases and elements may have used any of our builds. Put on one zero, their energies agreed within 0.13 meV per atom in nine of ten, but about one magnetic run in fifty ended in another state."}, "notes": ["The moments are spins alone, and a site's is that within a sphere whose radius is about 0.4 of its atom's shortest bond.", "A label such as Nb2 counts that element's sites, in the structure's order."], "caution": "Some of these results are doubtful; see the notes after them.", "structure": {"cell": {"a": 11.019, "b": 7.364, "c": 11.226, "beta": 106.72}, "sites": [["Cs", "4i", 0.3242, 0, 0.482], ["Cs", "4i", 0.3465, 0, 0.0715], ["Nb", "2a", 0, 0, 0], ["Nb", "4i", 0.0503, 0, 0.6831], ["Si", "8j", 0.1568, 0.2906, 0.2319], ["O", "2c", 0, 0, 0.5], ["O", "4i", 0.0822, 0, 0.8696], ["O", "4i", 0.3958, 0, 0.7885], ["O", "8j", 0.0854, 0.1916, 0.3221], ["O", "8j", 0.1204, 0.1926, 0.0971], ["O", "8j", 0.1914, 0.1916, 0.7023]], "relaxed_in": "r²SCAN", "starting_structure": "a guess, made by putting other elements into another crystal's structure, and relaxing or resizing it with learned potentials"}, "values": {"magnetic_order": "ferromagnetic", "kind_of_order_is_decided_in_this_method": false, "net_moment_μB_per_formula_unit": 1.0, "magnetisation_T": 0.027, "site_moments_μB": {"Nb2": 0.23, "Nb1": 0.06, "O1": -0.05}, "list_of_orders": [{"order": "spins opposed in half of the Nb2–Nb2 pairs at 6.63 Å and none at 7.51 Å", "energy_meV_per_magnetic_atom": 0.0}, {"order": "parallel spins", "energy_meV_per_magnetic_atom": 0}, {"order": "spins opposed in all of the Nb2–Nb2 pairs at 6.63 Å and all at 7.51 Å", "energy_meV_per_magnetic_atom": 0.1}, {"order": "spins opposed in half of the Nb2–Nb2 pairs at 6.63 Å and all at 7.51 Å", "energy_meV_per_magnetic_atom": 0.2}]}, "ground_state": {"method": "r²SCAN", "program": "dft", "energy_above_hull_meV_per_atom": 7}, "notes_on_the_results": {"notes": ["By their coarse meshes of k-points, the list's energies can be several meV off.", "The crystal's relaxation began in space group Cm with 28 atoms in the primitive cell, and ended within 0.03 Å of the higher symmetry of space group C2/m.", "The magnetic order is undecided, since the lowest states are too close to rank with confidence. One of them has opposed spins and no net moment, and the values are for another. The pairs that O bridges at over 140° are Nb–O–Nb at 3.94 Å (180°).", "This is the lowest state found from 18 collinear starts. The list's distances and energies, per magnetic atom, are from rougher runs with fewer k-points, on the structure relaxed from parallel spins. With the two compared states relaxed and with the full k-points, the best other state lies within 0.1 meV per magnetic atom of it. The list leaves out further states, from +0.3 up. The atoms that count as magnetic here are 2/3 of the Nb.", "In r²SCAN, a gap as narrow as this crystal's is often half the real one, or less."]}}